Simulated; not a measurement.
{"formula": "Ra2Ag5CmS6", "space_group": "C2/m", "property": "magnetic ground state among collinear orders", "method": {"name": "r²SCAN", "program": "dft", "known_error": "On compounds of Ce, Yb and the actinides in our tests, it told rightly whether a magnet has a net moment or is an antiferromagnet in 29 of 41, and gave moments to 30 of 43 that have no magnetic order."}, "notes": ["The moments are spins alone, and a site's is that within a sphere whose radius is about 0.4 of its atom's shortest bond.", "The values with spin–orbit coupling rest on a further run, with no atom moved and the spins started along c. All the others leave it out.", "Nearly all the compounds of Cm and Ra from which the hull is built are copies of like elements' compounds, so a missing competing phase is likelier than usual.", "The gap in r²SCAN is typically 20 to 30% too narrow, by our tests."], "caution": "Some of these results are doubtful; see the notes after them.", "values": {"magnetic_order": "antiferromagnetic", "kind_of_order_is_decided_in_this_method": true, "net_moment_μB_per_formula_unit": 0.0, "site_moments_μB": {"Cm": [6.7, -6.7]}, "with_spin_orbit": {"sizes_of_spin_moments_μB": {"Cm": 6.53}}, "without_it_on_the_same_k_points": {"sizes_of_spin_moments_μB": {"Cm": 6.7}}, "list_of_orders": [{"order": "the ground state's order (spins opposed in all of the Cm–Cm pairs at 4.28 Å, half at 7.40 Å and all at 11.22 Å)", "energy_meV_per_magnetic_atom": -4.4}, {"order": "spins opposed in all of the Cm–Cm pairs at 4.28 Å, half at 7.40 Å and none at 11.22 Å", "energy_meV_per_magnetic_atom": -4.0}, {"order": "spins opposed in none of the Cm–Cm pairs at 4.28 Å, all at 7.40 Å and all at 11.22 Å", "energy_meV_per_magnetic_atom": -0.7}, {"order": "spins opposed in none of the Cm–Cm pairs at 4.28 Å, all at 7.40 Å and none at 11.22 Å", "energy_meV_per_magnetic_atom": -0.1}, {"order": "parallel spins", "energy_meV_per_magnetic_atom": 0}]}, "structure": {"cell": {"a": 14.171, "b": 4.281, "c": 11.22, "beta": 94.09}, "sites": [["Ag", "2a", 0, 0, 0], ["Ag", "4i", 0.0223, 0, 0.2528], ["Ag", "4i", 0.3615, 0, 0.0401], ["Ra", "4i", 0.2508, 0, 0.7101], ["Cm", "2d", 0, 0.5, 0.5], ["S", "4i", 0.1259, 0, 0.4517], ["S", "4i", 0.1582, 0, 0.0923], ["S", "4i", 0.4199, 0, 0.2623]], "relaxed_in": "r²SCAN", "starting_structure": "a guess, made by putting other elements into another crystal's structure, with its cell estimated from like compounds, by learned potentials and a fit to DFT's volumes"}, "ground_state": {"method": "r²SCAN", "program": "dft", "energy_above_hull_meV_per_atom": 0}, "notes_on_the_results": {"notes": ["By their coarse meshes of k-points, the list's energies can be several meV off.", "Spins are opposed in all of the Cm–Cm pairs at 4.28 Å. The spins form alternating (1 1 −1) layers, 3.9 Å apart.", "This is the lowest state found from six collinear starts. The list's distances and energies, per Cm, are from rougher runs with fewer k-points, on the structure relaxed from parallel spins. With the full k-points, and relaxed only where that promised a gain, this state lies 3.8 meV per Cm below parallel spins. Relaxing this order promised next to no gain, so its structure is the one to which the parallel start relaxed. The list leaves out further states, from −0.1 up."]}}